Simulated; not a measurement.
{"material": "P4₁32 Nb₃Al₂C(100) on I-42d CuAlTe₂(110)", "family": "metals on semiconductors and insulators", "design": {"substrate": "CuAlTe2", "film": "Nb3Al2C", "fit": 1}, "method": "One abrupt interface between two stoichiometric slabs in vacuum, at 0 K, with the film strained to the substrate. Indices are on the axes of each space group's standard setting. Each crystal was relaxed beforehand in r²SCAN+rVV10 in VASP. The learned potential PET-MAD ranked its faces and endings, and with D3 chose the arrangement, and but for magnetic metals and some other magnets set the film's thinning and inner displacements and each slab's far face, which DFT holds as they are. r²SCAN+rVV10 in our DFT code (PAW, 480 eV, dipole correction) relaxed up to 6 Å on each side of the interface, and the same atoms of each slab alone, for up to three pairs of endings. The values are those of the pair with the highest work of separation less the cost of its two cuts, which is the potential's less what the bare slabs gain in DFT. Band edges are those of the unstrained bulk crystals in HSE06, plus any spin–orbit shift from r²SCAN in VASP, lined up by the atoms' potentials in each slab's middle, and followed to the interface along any field there.", "check_against_measurements": {"summary": "The barriers were compared with published measurements on 249 pairs, whatever face was measured and with a pair's two barriers related by its measured gap, and were 0.45 eV off for electrons and 0.53 for holes (root mean square), with the largest misses on wide gaps. Their differences between two substrates under one metal beat predicting none, though for electrons only narrowly without the gaps of over 5 eV, but those between two metals on one substrate didn't: they were 0.44 eV off against 0.38, though 70% of those measured at 0.2 eV or more had the right sign. The works were compared with those of 62 pairs, mostly from liquid drops on ceramics or glass and then raised by 28% (the median by which the solid metals' calculated surface energies exceed their liquids' measured surface tensions), and were 0.76 J/m² too high on average, most of all on nitrides, SiC and diamond, and their differences were worse than predicting none (1.04 against 0.54 J/m²). The dipole is unchecked. Where two metals' barriers were calculated to differ by 0.65 eV or more, the measured difference was typically a third of that, so a ranking of metals is the calculation's, and may not hold in real contacts. The 25 electron barriers that were calculated at 0.6 eV or less, with 1.5 eV or more for holes, were 0.5 eV too low on average. About a fifth of the library was added after this comparison: most of its magnets, ordered alloys and semimetals, every crystal of over 24 atoms, and those with Pr, Nd or a noble gas. Eleven electron barriers with those metals, seven of them Cr's, were then 0.77 eV off, or 0.43 without Cr on BN, which was 2.2 eV too low. Three more were stopped unfinished.", "properties": {"electron barrier": {"bar": "missed, with an error in a change of substrate of 0.63 eV, against a bar of 0.40 and 1.31 for predicting no change", "least_change_taken_as_resolved": "0.65 eV"}, "hole barrier": {"bar": "missed, with an error in a change of substrate of 0.80 eV, against a bar of 0.40 and 1.71 for predicting no change", "least_change_taken_as_resolved": "0.8 eV"}}, "failed": {"a barrier's change between two metals on one substrate": "an error of 0.44 eV, against a bar of 0.40 and 0.38 for predicting no change", "work of separation": "an error in a change of 1.04 J/m², against a bar of 0.45 and 0.54 for predicting no change"}}, "known_limit": "Against measurements of liquid metals on crystals with a gap, this method's works of separation did worse than predicting no change. They are those of ideal, clean faces, and can be many times the measured ones, above all on diamond, SiC and nitrides. Our DFT code often warns that a k-mesh, which is shifted off Γ, lacks the crystal's symmetry. For 107 bulk crystals with that warning, the HSE06 gaps were within 0.1 eV of VASP's. Its effect on the slabs is untested.", "warnings": ["Nothing tests how far the two crystals would react in time, or whether this interface could be grown. Other faces, endings or oxygen contents can give very different values."], "caution": "Some of these results are doubtful; see the notes after them.", "substrate": {"formula": "CuAlTe2", "space_group": "I-42d", "lattice_lengths_A": [6.017, 6.017, 11.96], "face": "(110)", "cells_in_the_ending": 1, "outer_planes_before_relaxing": "CuAlTe₂, CuAlTe₂ at 2.2 Å", "on_the_relaxed_bare_face": "each element's outermost atom lies at a depth of 0.0 Å for Te, 1.0 Å for Cu and 1.1 Å for Al", "hse06_gap_eV": 2.11, "r2scan_rvv10_gap_without_spin_orbit_coupling_eV": 1.69, "spin_orbit_coupling_included": true, "bare_ionisation_energy_eV": 5.32, "bare_electron_affinity_eV": 3.21}, "film": {"formula": "Nb3Al2C", "space_group": "P4_132", "lattice_lengths_A": [7.081, 7.081, 7.081], "face": "(100)", "cells_in_the_ending": 1, "outer_planes_before_relaxing": "NbC, NbAl at 0.5 Å, NbAl at 1.3 Å, NbC at 1.8 Å", "on_the_relaxed_bare_face": "each element's outermost atom lies at a depth of 0.0 Å for C, 0.0 Å for Nb and 0.2 Å for Al", "note": "The lattice lengths are the unstrained crystal's, and the bare levels the strained film's.", "bare_work_function_eV": 4.06}, "fit": "3 cells of Nb₃Al₂C(100) on 3 of CuAlTe₂(110), with [010] along [1-11], in 152.7 Å² and 234 atoms; the film is strained by +3.7% and −2.1% in the plane and −0.5% along its normal", "values": {"electron_barrier_eV": 1.34, "hole_barrier_eV": 0.77, "work_of_separation_J_per_m2": 1.83, "shortest_distance_across_A": 1.91, "interface_dipole_eV": -0.48}, "standard_errors": {}, "definitions": {"electron_barrier_eV": "The substrate's conduction edge less the Fermi level.", "hole_barrier_eV": "The Fermi level less the substrate's valence edge.", "work_of_separation_J_per_m2": "The energy to part the interface into two relaxed slabs, with the film still strained.", "shortest_distance_across_A": "The shortest distance between an atom of the substrate and one of the film.", "interface_dipole_eV": "How far joining raises the film's levels against the substrate's, from where a common vacuum level puts them."}, "search": ["the learned potential PET-MAD, with D3's dispersion, relaxed 48 placings of 3 pairs of endings, and has a work of separation of 1.96 J/m² for this one", "CuAlTe₂ ends, before relaxing and in one cell of its face, in CuAlTe₂, CuAlTe₂ at 2.2 Å", "Nb₃Al₂C ends, before relaxing and in one cell of its face, in NbC, NbAl at 0.5 Å, NbAl at 1.3 Å, NbC at 1.8 Å", "Nb₃Al₂C is chiral, and the search may have laid it in either hand"], "other_endings": ["in the same DFT with Nb₃Al₂C ending in NbAl, NbAl at 0.9 Å, NbC at 1.4 Å, NbAl at 1.9 Å, which ranks 0.13 J/m² behind: electron barrier 1.34 eV, hole barrier 0.77 eV, dipole −0.43 eV and work of separation 1.64 J/m², with a bare work function of 4.13 eV for Nb₃Al₂C and C–Al nearest across (its joined cell's furthest atom, of Al, moved 2.31 Å; less sure, for a rearranged joined cell)", "in the same DFT with Nb₃Al₂C ending in NbAl, NbC at 0.6 Å, NbAl at 1.0 Å, NbAl at 1.9 Å, which ranks 0.22 J/m² behind: electron barrier 1.25 eV, hole barrier 0.87 eV, dipole −0.43 eV and work of separation 1.59 J/m², with a bare work function of 4.02 eV for Nb₃Al₂C and C–Al nearest across (its joined cell's furthest atom, of Cu, moved 2.93 Å; less sure, for a rearranged joined cell and the start of a reaction or of mixing)"], "bonding": "shortest distance across 1.91 Å (C–Al, the film's atom first); contacts within 1.17 times their covalent radii and 0.7 Å of both atoms' shortest: C–Al 2.0 per nm² at 1.91–2.05 Å, Al–Cu 3.3 per nm² at 2.41–2.56 Å, Al–Al 0.7 per nm² at 2.63 Å, Al–Te 1.3 per nm² at 2.67–2.97 Å, Nb–Cu 6.6 per nm² at 2.68–3.09 Å, Nb–Te 9.2 per nm² at 2.74–3.29 Å", "structure": {"cell_A": [[7.339, 0.0, 0.0], [0.121, 20.801, 0.0], [0.0, 0.0, 44.8]], "symbols": "Te Cu Al Te Te Cu Al Te Te Cu Al Te Te Cu Al Te Te Cu Al Te Te Cu Al Te Te Cu Al Te Te Cu Al Te Te Cu Al Te Te Cu Al Te Te Cu Al Te Te Cu Al Te Te Cu Al Te Te Cu Al Te Te Cu Al Te Te Cu Al Te Te Cu Al Te Te Cu Al Te Te Cu Al Te Te Cu Al Te Te Cu Al Te Te Cu Al Te Te Cu Al Te Te Cu Al Te Te Cu Al Te Te Cu Al Te Te Cu Al Te Al Nb Nb Al Nb C Al Nb Nb Al Nb C Al Nb Nb Al Nb C Al Nb Nb Al Nb C Al Nb Nb Al Nb C Al Nb Nb Al Nb C Al Nb Nb Al Nb C Al Nb Nb Al Nb C Al Nb Nb Al Nb C Al Nb Nb Al Nb C Al Nb Nb Al Nb C Al Nb Nb Al Nb C Al Nb Nb Al Nb C Al Nb Nb Al Nb C Al Nb Nb Al Nb C Al Nb Nb Al Nb C Al Nb Nb Al Nb C Al Nb Nb Al Nb C Al Nb Nb Al Nb C Al Nb Nb Al Nb C Al Nb Nb Al Nb C", "substrate_atoms": 108, "positions_from_the_learned_potential_A": [[2.34, 6.09, 7.47], [4.53, 7.24, 8.17], [1.87, 3.65, 8.26], [7.25, 2.57, 7.13], [6.15, 6.0, 9.65], [6.5, 3.4, 9.43], [1.24, 7.01, 9.64], [3.84, 2.68, 9.66], [0.06, 2.6, 11.72], [2.49, 3.47, 11.71], [4.92, 6.9, 11.77], [2.44, 6.05, 11.8], [3.66, 2.57, 13.85], [1.26, 6.93, 13.88], [6.14, 3.47, 13.88], [6.17, 6.1, 13.92], [2.5, 6.1, 15.97], [4.93, 6.93, 16.01], [2.47, 3.47, 16.01], [7.33, 2.57, 16.05], [6.13, 6.04, 18.1], [6.14, 3.47, 18.14], [1.26, 6.93, 18.14], [3.71, 2.63, 18.18], [0.07, 2.68, 20.27], [2.56, 3.34, 20.42], [4.87, 6.91, 20.3], [2.41, 5.94, 20.31], [3.71, 2.46, 22.62], [0.92, 7.05, 22.04], [6.08, 3.46, 22.43], [5.89, 6.15, 22.64], [1.74, 6.87, 24.58], [1.98, 0.61, 25.65], [3.61, 3.08, 25.36], [0.26, 2.63, 24.43], [7.28, 13.02, 7.47], [2.12, 14.18, 8.17], [6.81, 10.58, 8.26], [4.84, 9.5, 7.13], [3.75, 12.93, 9.65], [4.09, 10.33, 9.43], [6.18, 13.94, 9.64], [1.43, 9.62, 9.66], [4.99, 9.53, 11.72], [0.09, 10.41, 11.71], [2.52, 13.83, 11.77], [7.38, 12.98, 11.8], [1.26, 9.5, 13.85], [6.2, 13.87, 13.88], [3.73, 10.4, 13.88], [3.77, 13.03, 13.92], [0.1, 13.03, 15.97], [2.53, 13.87, 16.01], [0.06, 10.4, 16.01], [4.93, 9.5, 16.05], [3.72, 12.97, 18.1], [3.73, 10.4, 18.14], [6.2, 13.87, 18.14], [1.3, 9.56, 18.18], [4.8, 9.53, 20.31], [7.21, 10.35, 20.14], [2.57, 13.84, 20.25], [0.12, 12.89, 20.16], [0.93, 9.58, 22.32], [6.13, 13.77, 22.12], [3.43, 10.45, 22.38], [3.72, 13.07, 22.45], [0.33, 13.15, 24.06], [4.32, 7.51, 24.7], [0.18, 9.5, 25.0], [3.94, 10.18, 25.02], [4.87, 19.95, 7.47], [6.93, 0.31, 8.17], [4.4, 17.52, 8.26], [2.44, 16.43, 7.13], [1.34, 19.87, 9.65], [1.69, 17.26, 9.43], [3.65, 0.07, 9.64], [6.37, 16.55, 9.66], [2.58, 16.47, 11.72], [5.02, 17.34, 11.71], [7.45, 20.77, 11.77], [4.97, 19.92, 11.8], [6.19, 16.44, 13.85], [3.79, 20.8, 13.88], [1.32, 17.33, 13.88], [1.36, 19.97, 13.92], [5.03, 19.97, 15.97], [0.12, 20.8, 16.01], [4.99, 17.33, 16.01], [2.52, 16.44, 16.05], [1.32, 19.9, 18.1], [1.32, 17.33, 18.14], [3.79, 20.8, 18.14], [6.23, 16.5, 18.18], [2.62, 16.45, 20.11], [4.97, 17.42, 20.18], [0.1, 0.05, 20.32], [5.08, 19.95, 20.3], [6.23, 16.32, 22.08], [4.01, 20.71, 22.52], [1.29, 17.36, 22.13], [1.53, 19.94, 22.47], [5.78, 19.43, 24.34], [2.15, 14.42, 25.62], [5.1, 16.77, 24.37], [2.46, 16.66, 24.34], [0.52, 20.54, 37.67], [3.01, 19.35, 37.43], [2.36, 1.91, 36.88], [4.95, 3.51, 36.81], [0.57, 4.27, 36.23], [3.58, 0.26, 36.44], [6.87, 1.65, 36.07], [5.53, 19.98, 35.86], [1.87, 20.53, 35.13], [3.15, 4.08, 35.04], [4.15, 1.45, 34.62], [7.35, 19.38, 34.65], [1.32, 2.38, 34.25], [6.01, 3.75, 34.08], [6.63, 0.29, 33.44], [4.11, 19.71, 33.26], [1.24, 18.77, 32.89], [5.4, 2.03, 32.86], [2.15, 0.64, 32.46], [3.58, 3.18, 32.31], [7.25, 2.58, 31.67], [5.92, 18.98, 31.5], [4.81, 0.84, 31.11], [1.76, 3.75, 31.13], [0.42, 20.69, 30.76], [3.07, 19.3, 30.57], [2.3, 1.97, 30.0], [5.04, 3.37, 29.74], [0.53, 4.3, 29.34], [3.53, 0.19, 29.41], [6.81, 1.63, 29.0], [5.52, 19.91, 28.77], [1.79, 20.5, 28.18], [3.2, 4.08, 28.11], [4.1, 1.45, 27.77], [7.27, 19.43, 27.55], [1.35, 2.28, 27.38], [6.12, 3.55, 26.93], [6.54, 0.48, 26.39], [3.94, 19.83, 26.29], [1.23, 18.79, 26.01], [5.06, 1.89, 26.01], [0.44, 6.67, 37.67], [2.93, 5.49, 37.43], [2.4, 8.85, 36.88], [4.99, 10.44, 36.81], [0.61, 11.21, 36.23], [3.62, 7.2, 36.44], [6.91, 8.58, 36.07], [5.45, 6.11, 35.86], [1.79, 6.67, 35.13], [3.19, 11.02, 35.04], [4.19, 8.38, 34.62], [7.27, 5.51, 34.65], [1.36, 9.31, 34.25], [6.05, 10.69, 34.08], [6.68, 7.23, 33.44], [4.03, 5.85, 33.26], [1.16, 4.9, 32.89], [5.44, 8.97, 32.86], [2.19, 7.57, 32.46], [3.62, 10.12, 32.31], [7.29, 9.51, 31.67], [5.84, 5.12, 31.5], [4.9, 7.78, 31.04], [1.8, 10.63, 31.11], [0.37, 6.84, 30.7], [3.03, 5.49, 30.53], [2.4, 8.89, 29.89], [5.1, 10.3, 29.72], [0.58, 11.24, 29.37], [3.68, 7.18, 29.26], [6.9, 8.57, 28.85], [5.49, 5.98, 28.72], [1.87, 6.59, 28.07], [3.29, 11.07, 28.09], [4.38, 8.34, 27.53], [7.3, 5.43, 27.52], [1.49, 9.28, 27.27], [6.07, 10.8, 26.98], [6.56, 6.81, 26.06], [4.04, 5.65, 26.21], [1.36, 4.62, 26.1], [6.42, 8.75, 26.62], [0.48, 13.61, 37.67], [2.97, 12.42, 37.43], [2.44, 15.78, 36.88], [5.03, 17.38, 36.81], [0.65, 18.14, 36.23], [3.66, 14.13, 36.44], [6.95, 15.52, 36.07], [5.49, 13.05, 35.86], [1.83, 13.6, 35.13], [3.23, 17.95, 35.04], [4.23, 15.32, 34.62], [7.31, 12.44, 34.65], [1.4, 16.25, 34.25], [6.09, 17.62, 34.08], [6.72, 14.16, 33.44], [4.07, 12.78, 33.26], [1.2, 11.83, 32.89], [5.48, 15.9, 32.86], [2.23, 14.51, 32.46], [3.66, 17.05, 32.31], [7.33, 16.45, 31.67], [5.88, 12.05, 31.5], [4.9, 14.72, 31.09], [1.8, 17.59, 31.13], [0.39, 13.77, 30.75], [3.05, 12.4, 30.57], [2.39, 15.86, 29.94], [5.07, 17.25, 29.71], [0.56, 18.18, 29.36], [3.65, 14.1, 29.35], [6.91, 15.53, 28.98], [5.52, 13.01, 28.8], [1.8, 13.6, 28.18], [3.23, 17.99, 27.98], [4.23, 15.36, 27.68], [7.34, 12.46, 27.58], [1.36, 16.24, 27.22], [6.11, 17.61, 27.01], [6.65, 14.2, 26.38], [4.03, 12.9, 26.3], [1.38, 11.71, 26.1], [5.48, 15.86, 25.99]], "relaxed_positions_A": [[2.34, 6.09, 7.47], [4.53, 7.24, 8.17], [1.87, 3.65, 8.26], [7.25, 2.57, 7.13], [6.15, 6.0, 9.65], [6.5, 3.4, 9.43], [1.24, 7.01, 9.64], [3.84, 2.68, 9.66], [0.06, 2.6, 11.72], [2.49, 3.47, 11.71], [4.92, 6.9, 11.77], [2.44, 6.05, 11.8], [3.66, 2.57, 13.85], [1.26, 6.93, 13.88], [6.14, 3.47, 13.88], [6.17, 6.1, 13.92], [2.5, 6.1, 15.97], [4.93, 6.93, 16.01], [2.47, 3.47, 16.01], [7.33, 2.57, 16.05], [6.13, 6.04, 18.1], [6.14, 3.47, 18.14], [1.26, 6.93, 18.14], [3.71, 2.63, 18.18], [0.07, 2.67, 20.27], [2.55, 3.36, 20.42], [4.9, 6.91, 20.31], [2.43, 5.96, 20.31], [3.73, 2.55, 22.65], [1.01, 7.07, 22.07], [6.15, 3.49, 22.46], [5.97, 6.17, 22.61], [1.78, 6.81, 24.59], [2.02, 0.64, 25.76], [3.61, 3.06, 25.39], [0.29, 2.62, 24.54], [7.28, 13.02, 7.47], [2.12, 14.18, 8.17], [6.81, 10.58, 8.26], [4.84, 9.5, 7.13], [3.75, 12.93, 9.65], [4.09, 10.33, 9.43], [6.18, 13.94, 9.64], [1.43, 9.62, 9.66], [4.99, 9.53, 11.72], [0.09, 10.41, 11.71], [2.52, 13.83, 11.77], [7.38, 12.98, 11.8], [1.26, 9.5, 13.85], [6.2, 13.87, 13.88], [3.73, 10.4, 13.88], [3.77, 13.03, 13.92], [0.1, 13.03, 15.97], [2.53, 13.87, 16.01], [0.06, 10.4, 16.01], [4.93, 9.5, 16.05], [3.72, 12.97, 18.1], [3.73, 10.4, 18.14], [6.2, 13.87, 18.14], [1.3, 9.56, 18.18], [4.81, 9.55, 20.3], [7.22, 10.33, 20.15], [2.58, 13.86, 20.26], [0.14, 12.87, 20.15], [0.95, 9.6, 22.35], [6.19, 13.78, 22.1], [3.44, 10.49, 22.38], [3.77, 13.11, 22.43], [0.34, 13.22, 24.12], [4.29, 7.67, 24.94], [0.2, 9.53, 25.05], [3.86, 10.26, 25.04], [4.87, 19.95, 7.47], [6.93, 0.31, 8.17], [4.4, 17.52, 8.26], [2.44, 16.43, 7.13], [1.34, 19.87, 9.65], [1.69, 17.26, 9.43], [3.65, 0.07, 9.64], [6.37, 16.55, 9.66], [2.58, 16.47, 11.72], [5.02, 17.34, 11.71], [7.45, 20.77, 11.77], [4.97, 19.92, 11.8], [6.19, 16.44, 13.85], [3.79, 20.8, 13.88], [1.32, 17.33, 13.88], [1.36, 19.97, 13.92], [5.03, 19.97, 15.97], [0.12, 20.8, 16.01], [4.99, 17.33, 16.01], [2.52, 16.44, 16.05], [1.32, 19.9, 18.1], [1.32, 17.33, 18.14], [3.79, 20.8, 18.14], [6.23, 16.5, 18.18], [2.61, 16.48, 20.12], [4.97, 17.4, 20.19], [0.11, 0.04, 20.33], [5.08, 19.93, 20.29], [6.23, 16.32, 22.1], [3.87, 20.86, 22.3], [1.3, 17.35, 22.18], [1.49, 19.95, 22.51], [5.74, 19.39, 24.47], [2.09, 14.44, 25.68], [5.11, 16.74, 24.39], [2.45, 16.66, 24.42], [0.5, 20.56, 37.77], [2.98, 19.37, 37.53], [2.33, 1.93, 36.98], [4.93, 3.53, 36.91], [0.54, 4.29, 36.33], [3.55, 0.28, 36.53], [6.85, 1.66, 36.17], [5.5, 20.0, 35.96], [1.85, 20.55, 35.23], [3.13, 4.1, 35.14], [4.13, 1.46, 34.72], [7.32, 19.39, 34.75], [1.3, 2.4, 34.35], [5.98, 3.77, 34.18], [6.61, 0.31, 33.54], [4.08, 19.73, 33.35], [1.22, 18.78, 32.99], [5.38, 2.05, 32.96], [2.12, 0.66, 32.56], [3.55, 3.2, 32.41], [7.22, 2.59, 31.77], [5.9, 19.0, 31.6], [4.78, 0.85, 31.2], [1.74, 3.75, 31.23], [0.4, 20.7, 30.84], [3.06, 19.31, 30.65], [2.3, 1.98, 30.08], [5.02, 3.38, 29.82], [0.54, 4.3, 29.44], [3.54, 0.21, 29.47], [6.79, 1.64, 29.09], [5.52, 19.93, 28.86], [1.83, 20.52, 28.26], [3.19, 4.1, 28.18], [4.1, 1.46, 27.82], [7.27, 19.44, 27.63], [1.31, 2.28, 27.47], [6.09, 3.59, 26.97], [6.56, 0.46, 26.47], [3.94, 19.81, 26.38], [1.16, 18.82, 26.08], [5.09, 1.89, 26.04], [0.42, 6.69, 37.77], [2.9, 5.5, 37.53], [2.37, 8.86, 36.98], [4.97, 10.46, 36.91], [0.58, 11.22, 36.33], [3.59, 7.21, 36.53], [6.89, 8.6, 36.17], [5.42, 6.13, 35.96], [1.76, 6.68, 35.23], [3.17, 11.03, 35.14], [4.17, 8.4, 34.72], [7.24, 5.52, 34.75], [1.34, 9.33, 34.35], [6.02, 10.7, 34.18], [6.65, 7.24, 33.54], [4.0, 5.86, 33.35], [1.14, 4.92, 32.99], [5.42, 8.98, 32.96], [2.16, 7.59, 32.56], [3.59, 10.13, 32.41], [7.26, 9.53, 31.77], [5.82, 5.13, 31.6], [4.87, 7.8, 31.14], [1.77, 10.64, 31.21], [0.34, 6.85, 30.79], [3.01, 5.49, 30.62], [2.38, 8.91, 29.98], [5.08, 10.31, 29.79], [0.55, 11.26, 29.45], [3.65, 7.18, 29.35], [6.89, 8.58, 28.95], [5.51, 6.0, 28.8], [1.83, 6.63, 28.16], [3.25, 11.07, 28.16], [4.36, 8.33, 27.66], [7.29, 5.39, 27.6], [1.46, 9.3, 27.35], [6.0, 10.88, 26.96], [6.65, 6.9, 26.22], [4.05, 5.67, 26.27], [1.34, 4.63, 26.21], [6.29, 8.86, 26.54], [0.46, 13.62, 37.77], [2.94, 12.44, 37.53], [2.41, 15.8, 36.98], [5.01, 17.39, 36.91], [0.62, 18.16, 36.33], [3.63, 14.15, 36.53], [6.93, 15.53, 36.17], [5.46, 13.06, 35.96], [1.8, 13.62, 35.23], [3.21, 17.97, 35.14], [4.21, 15.33, 34.72], [7.28, 12.46, 34.75], [1.38, 16.26, 34.35], [6.06, 17.64, 34.18], [6.69, 14.18, 33.54], [4.04, 12.8, 33.35], [1.18, 11.85, 32.99], [5.46, 15.92, 32.96], [2.2, 14.52, 32.56], [3.63, 17.07, 32.41], [7.3, 16.46, 31.77], [5.86, 12.07, 31.6], [4.87, 14.73, 31.19], [1.78, 17.6, 31.23], [0.36, 13.78, 30.84], [3.03, 12.39, 30.65], [2.38, 15.89, 30.02], [5.05, 17.27, 29.79], [0.55, 18.19, 29.44], [3.62, 14.11, 29.44], [6.88, 15.54, 29.08], [5.5, 13.02, 28.89], [1.78, 13.61, 28.27], [3.19, 17.98, 28.08], [4.19, 15.33, 27.77], [7.28, 12.5, 27.65], [1.3, 16.25, 27.31], [6.07, 17.58, 27.07], [6.62, 14.21, 26.47], [3.99, 12.92, 26.37], [1.36, 11.75, 26.2], [5.46, 15.88, 26.06]], "largest_force_eV_per_A": 0.07}, "notes_on_the_results": {"warnings": ["The joined cell has rearranged, moving an atom of Cu in CuAlTe₂ by 2.5 Å, and another search could end elsewhere.", "The crystals have begun to react or mix, and the values include that. These atoms have lost at least half of their shortest bonds to their own crystal, and are bonded to the other: 1 Cu of CuAlTe₂ (from Te to Al) and 1 Al of CuAlTe₂ (from Te to C).", "Alone, the slab of Nb₃Al₂C has rearranged, moving an atom of C by 1.2 Å, much as in the joined cell. Its bare levels are that slab's, and the work is measured against it."]}, "run_times": ["structure search with the learned potential PET-MAD and D3 (234 atoms): 718 s on 16 vCPUs (AMD EPYC).", "r²SCAN+rVV10 potentials and edges of a bulk crystal in our DFT code (8 atoms): 8 s on 16 vCPUs (AMD EPYC).", "HSE06 band edges of a bulk crystal in our DFT code (8 atoms): 17 s on 16 vCPUs (AMD EPYC).", "r²SCAN+rVV10 relaxation of a slab in our DFT code, 7 runs (108 to 234 atoms): 116 to 3,644 s each on 16 vCPUs (Intel Xeon).", "r²SCAN+rVV10 single point of a slab in our DFT code, 3 runs (234 atoms): 375 to 444 s each on 60 vCPUs (Intel Xeon).", "r²SCAN+rVV10 single point of a slab in our DFT code, 4 runs (108 to 126 atoms): 66 to 404 s each on 16 vCPUs (Intel Xeon)."]}